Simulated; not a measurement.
{"material": "amorphous Si₉₂Ta₈ oxide", "family": "silicate, aluminate and oxynitride glasses", "design": {"Al": 0, "Mg": 0, "Sr": 0, "La": 0, "Y": 0, "Sc": 0, "Ta": 8, "Ti": 0, "nitrogen": 0}, "nominal_atomic_percent": {"Si": 30.26, "Ta": 2.63, "O": 67.11}, "method": "One small cell of this glass, which a learned potential quenched from the melt. r²SCAN in the DFT code relaxed the atoms without spin, in a cell whose volume the potential had set, and HSE06 was run on the result. A gap lies between a cell's highest filled and lowest empty levels at Γ, so tail and defect states count. The formation energy is from the elements' crystals and O₂ and N₂ molecules, with no correction. The quench is many orders of magnitude faster than any real melt's, and the glass has no hydrogen or pores, so a deposited film may be denser or lighter. This composition may crystallise or unmix when it is really melted.", "check_against_measurements": "None of these values has been checked against measurements.", "atoms_in_the_cell": {"O": 53, "Si": 24, "Ta": 2}, "shows_crystalline_order": false, "formation_energy_ev_per_atom": -2.939, "r2scan_gap_ev": 5.153, "hse06_gap_ev": 6.368, "relaxation": {"converged": true, "steps": 7, "energy_change_ev": -0.107, "largest_force_left_ev_per_angstrom": 0.017}, "structure_from_the_learned_potential": {"cubic_cell_side_angstrom": 10.674, "positions_angstrom": {"O": [[4.339, 0.119, 1.245], [5.022, 5.241, 5.384], [4.572, 2.566, 5.138], [9.032, 2.074, 1.72], [2.709, 4.999, 0.892], [5.9, 0.718, 9.931], [6.365, 9.14, 7.306], [5.24, 5.525, 0.885], [5.302, 3.31, 10.056], [4.464, 10.622, 6.107], [2.609, 4.185, 5.126], [6.72, 9.545, 0.977], [4.937, 1.954, 7.723], [7.178, 3.854, 1.265], [0.122, 4.515, 5.507], [9.755, 3.309, 8.449], [3.354, 6.783, 2.643], [0.974, 4.302, 9.816], [1.096, 1.977, 5.409], [7.205, 5.017, 9.531], [10.559, 9.675, 9.123], [4.011, 8.498, 0.102], [7.55, 2.81, 3.746], [2.435, 9.221, 2.047], [8.902, 10.136, 2.235], [6.639, 6.545, 6.996], [7.802, 3.549, 6.237], [9.067, 8.464, 0.22], [7.319, 2.482, 8.619], [6.66, 7.189, 4.462], [1.027, 7.944, 3.734], [1.17, 7.06, 1.217], [0.156, 0.891, 3.247], [9.104, 8.547, 4.526], [4.604, 7.881, 5.847], [3.068, 6.648, 9.295], [0.103, 7.256, 6.002], [5.773, 7.445, 9.218], [6.489, 1.381, 1.809], [2.241, 10.318, 10.268], [0.892, 1.562, 9.127], [0.362, 10.018, 5.364], [8.028, 7.621, 2.376], [8.974, 5.999, 4.495], [0.06, 0.466, 0.649], [0.124, 7.021, 9.474], [3.865, 8.909, 8.121], [9.227, 1.397, 5.314], [1.575, 3.485, 7.459], [4.243, 4.319, 3.055], [8.429, 8.01, 8.491], [9.153, 5.61, 7.228], [6.687, 1.241, 5.755]], "Si": [[9.741, 8.275, 9.45], [0.031, 0.879, 4.865], [2.003, 7.713, 2.46], [5.14, 1.445, 6.18], [9.88, 0.716, 1.965], [4.196, 7.855, 9.323], [8.157, 8.936, 1.439], [3.221, 9.753, 0.746], [0.661, 3.112, 8.742], [6.89, 7.779, 8.063], [5.89, 0.263, 0.819], [4.796, 9.196, 6.807], [7.844, 2.252, 5.249], [9.932, 5.848, 5.829], [8.182, 7.323, 3.958], [5.831, 2.102, 9.078], [7.545, 2.557, 2.148], [0.024, 8.479, 4.908], [1.35, 3.522, 5.857], [4.143, 4.071, 4.662], [6.229, 4.475, 0.092], [5.7, 6.681, 5.647], [3.92, 5.414, 1.882], [0.747, 0.153, 9.915]], "Ta": [[8.159, 4.155, 8.027], [1.593, 6.014, 10.319]]}}, "structure_relaxed_by_dft": {"cubic_cell_side_angstrom": 10.674, "positions_angstrom": {"O": [[4.354, 0.112, 1.26], [4.997, 5.29, 5.383], [4.596, 2.614, 5.197], [9.043, 2.095, 1.838], [2.769, 5.037, 0.861], [5.891, 0.71, 9.929], [6.348, 9.19, 7.309], [5.278, 5.522, 0.93], [5.315, 3.295, 10.111], [4.443, 10.655, 6.11], [2.59, 4.187, 5.118], [6.723, 9.52, 0.928], [4.889, 1.945, 7.765], [7.188, 3.844, 1.313], [0.095, 4.519, 5.454], [9.757, 3.251, 8.579], [3.357, 6.759, 2.681], [1.032, 4.271, 9.822], [1.056, 1.978, 5.365], [7.244, 4.972, 9.576], [10.589, 9.668, 9.103], [3.992, 8.499, 0.1], [7.45, 2.796, 3.791], [2.468, 9.215, 2.093], [8.874, 10.138, 2.212], [6.656, 6.617, 6.951], [7.92, 3.5, 6.263], [9.098, 8.47, 0.208], [7.267, 2.499, 8.587], [6.621, 7.234, 4.411], [0.998, 7.912, 3.704], [1.231, 7.088, 1.174], [0.205, 0.806, 3.206], [9.094, 8.552, 4.485], [4.593, 7.924, 5.845], [3.081, 6.659, 9.269], [0.068, 7.25, 5.978], [5.775, 7.478, 9.194], [6.524, 1.354, 1.792], [2.218, 10.328, 10.341], [0.949, 1.544, 9.102], [0.367, 9.998, 5.348], [8.027, 7.604, 2.346], [8.913, 6.009, 4.51], [10.642, 0.508, 0.592], [0.149, 7.03, 9.45], [3.862, 8.94, 8.123], [9.209, 1.346, 5.209], [1.507, 3.48, 7.423], [4.251, 4.307, 3.07], [8.442, 8.028, 8.469], [9.167, 5.564, 7.23], [6.686, 1.243, 5.827]], "Si": [[9.761, 8.273, 9.432], [0.031, 0.846, 4.815], [2.02, 7.705, 2.464], [5.135, 1.467, 6.22], [9.863, 0.713, 1.962], [4.199, 7.878, 9.311], [8.157, 8.926, 1.415], [3.227, 9.748, 0.781], [0.69, 3.1, 8.758], [6.895, 7.831, 8.042], [5.901, 0.247, 0.814], [4.785, 9.234, 6.807], [7.843, 2.225, 5.264], [9.902, 5.841, 5.812], [8.158, 7.334, 3.935], [5.806, 2.099, 9.101], [7.534, 2.544, 2.196], [0.006, 8.469, 4.881], [1.307, 3.519, 5.818], [4.137, 4.092, 4.684], [6.249, 4.46, 0.133], [5.688, 6.73, 5.625], [3.941, 5.413, 1.902], [0.743, 0.152, 9.914]], "Ta": [[8.206, 4.106, 8.074], [1.627, 6.014, 10.304]]}}, "run_times": ["a learned potential's quench at 7 K/ps in LAMMPS, 4 melts to a run, 4 runs (398 to 402 atoms): 3,990 to 4,940 s each on 4 vCPUs (AMD EPYC).", "a learned potential's quench of 6 small cells in LAMMPS (79 atoms): 240 s on 4 vCPUs (AMD EPYC).", "r²SCAN relaxation, 6 runs (79 atoms): 26 to 91 s each on 16 vCPUs (AMD EPYC, Intel Xeon).", "r²SCAN single point, 6 runs (79 atoms): 6 to 10 s each on 16 vCPUs (AMD EPYC).", "HSE06 single point, 6 runs (79 atoms): 16 to 27 s each on 16 vCPUs (AMD EPYC, Intel Xeon)."]}